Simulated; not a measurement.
{"series": "Reactions with Ga(CH3)3 in the gas: exchange of ligands, by its Ga–CH3, at a precursor's Cl", "what_changes": "the precursor, which may be a fragment of one or the product of its earlier exchanges, and may never have been made", "about": "These values are gathered from the members' own records, and the series may have further members that aren't given here. A pair of members is compared in the methods that have both. The methods disagree on it if two put it in opposite orders, each by more than any stated margin, and it's otherwise too close to tell if one is within that margin. Signs are counted likewise. A percentage is null where the mean size is within the margin. Agreement between methods doesn't show that they're right.", "quantities": [{"quantity": "the reaction's enthalpy at 298 K, in kJ/mol", "methods_and_checks": ["Single points in def2-TZVPD in PySCF, on ωB97X-D3(BJ) structures (or in a few cases ωB97X-V's) that the learned potential OrbMol-v2 proposed, with harmonic thermal terms. Each is one reaction of free molecules in the gas, which was listed by rule, and the pair may react faster in another way. Against measurements on small molecules, ωB97M-V missed three of our five marks. Its reaction enthalpies are off by 7 kJ/mol on average (8%) in 27 cases with no transition metal, which passed, and by 20 (24%) in 14 with one, which missed. Its 16 rates of abstraction are off threefold on average, which passed. Its 12 other rates are off twentyfold, and their changes between like cases by 106%, which missed. The worst are its only two of transition metals: Ti(NMe2)4 with NH3 is ten million times too slow, for no known reason, and Fe(CO)4 with H2, which changes spin, 20,000 times too fast. Its 20 activation energies are off by 7 kJ/mol (42%), which missed. In that order CCSD(T), which lacks that Ti case, is off by 6%, 16%, elevenfold, eightfold and 21%. Four more cases have no calculated rate. Nearly all the rates are of silanes and germanes, and none is of Mo, W, Ru, Rh or Ir, nor of an exchange between centres, a silylation, an addition to an oxo or a transfer of O."], "members": [{"member": "CuCl + Ga(CH3)3 → Cu(CH3) + Ga(CH3)2Cl", "note": "Its own record has doubts.", "ωB97M-V": -3.5, "PW6B95-D3(BJ)": -12.0, "PBE0-D3(BJ)": -10.9, "r²SCAN-D4": -25.0}, {"member": "GeCl4 + Ga(CH3)3 → GeCl3CH3 + Ga(CH3)2Cl", "ωB97M-V": -100.7, "PW6B95-D3(BJ)": -101.8, "PBE0-D3(BJ)": -102.0, "r²SCAN-D4": -102.5}, {"member": "HfCl4 + Ga(CH3)3 → Hf(CH3)Cl3 + Ga(CH3)2Cl", "ωB97M-V": 33.0, "PW6B95-D3(BJ)": 33.7, "PBE0-D3(BJ)": 32.9, "r²SCAN-D4": 33.7}, {"member": "InCl3 + Ga(CH3)3 → In(CH3)Cl2 + Ga(CH3)2Cl", "ωB97M-V": -49.9, "PW6B95-D3(BJ)": -51.5, "PBE0-D3(BJ)": -51.5, "r²SCAN-D4": -52.1}, {"member": "MoCl4 + Ga(CH3)3 → Mo(CH3)Cl3 + Ga(CH3)2Cl (MoCl4 as a triplet) (Mo(CH3)Cl3 as a triplet)", "ωB97M-V": -43.3, "PW6B95-D3(BJ)": -38.5, "PBE0-D3(BJ)": -40.6, "r²SCAN-D4": -38.2}, {"member": "MoCl5 + Ga(CH3)3 → Mo(CH3)Cl4 + Ga(CH3)2Cl", "note": "Its own record has doubts.", "ωB97M-V": -77.3, "PW6B95-D3(BJ)": -69.1, "PBE0-D3(BJ)": -69.4, "r²SCAN-D4": -63.5}, {"member": "MoO2Cl2 + Ga(CH3)3 → MoO2(CH3)Cl + Ga(CH3)2Cl", "note": "Its own record has doubts.", "ωB97M-V": -34.2, "PW6B95-D3(BJ)": -31.0, "PBE0-D3(BJ)": -30.9, "r²SCAN-D4": -26.6}, {"member": "MoOCl4 + Ga(CH3)3 → MoO(CH3)Cl3 + Ga(CH3)2Cl", "note": "Its own record has doubts.", "ωB97M-V": -71.2, "PW6B95-D3(BJ)": -62.5, "PBE0-D3(BJ)": -61.6, "r²SCAN-D4": -53.4}, {"member": "NbCl5 + Ga(CH3)3 → Nb(CH3)Cl4 + Ga(CH3)2Cl", "ωB97M-V": -37.1, "PW6B95-D3(BJ)": -30.6, "PBE0-D3(BJ)": -30.6, "r²SCAN-D4": -25.8}, {"member": "NiCl2 + Ga(CH3)3 → Ni(CH3)Cl + Ga(CH3)2Cl (NiCl2 as a triplet) (Ni(CH3)Cl as a triplet)", "note": "Its own record has doubts.", "ωB97M-V": 7.2, "PW6B95-D3(BJ)": 7.8, "PBE0-D3(BJ)": 5.9, "r²SCAN-D4": 13.9}, {"member": "PtCl2(CO)2 + Ga(CH3)3 → Pt(CH3)Cl(CO)2 + Ga(CH3)2Cl", "note": "Its own record has doubts.", "ωB97M-V": -87.6, "PW6B95-D3(BJ)": -86.4, "PBE0-D3(BJ)": -85.5, "r²SCAN-D4": -85.0}, {"member": "RhCl(CO)2 + Ga(CH3)3 → Rh(CH3)(CO)2 + Ga(CH3)2Cl", "note": "Its own record has doubts.", "ωB97M-V": -11.6, "PW6B95-D3(BJ)": -12.1, "PBE0-D3(BJ)": -11.5, "r²SCAN-D4": -11.7}, {"member": "RhCl3 + Ga(CH3)3 → Rh(CH3)Cl2 + Ga(CH3)2Cl (Rh(CH3)Cl2 as a triplet)", "note": "Its own record has doubts.", "ωB97M-V": -141.0, "PW6B95-D3(BJ)": -141.4, "PBE0-D3(BJ)": -147.8, "r²SCAN-D4": -151.3}, {"member": "ScCl3 + Ga(CH3)3 → Sc(CH3)Cl2 + Ga(CH3)2Cl", "ωB97M-V": 63.8, "PW6B95-D3(BJ)": 65.6, "PBE0-D3(BJ)": 65.3, "r²SCAN-D4": 67.8}, {"member": "SiHCl3 + Ga(CH3)3 → SiHCl2CH3 + Ga(CH3)2Cl", "ωB97M-V": -71.1, "PW6B95-D3(BJ)": -72.8, "PBE0-D3(BJ)": -73.4, "r²SCAN-D4": -73.4}, {"member": "SnCl2 + Ga(CH3)3 → Sn(CH3)Cl + Ga(CH3)2Cl", "ωB97M-V": 5.3, "PW6B95-D3(BJ)": 8.3, "PBE0-D3(BJ)": 6.4, "r²SCAN-D4": 8.2}, {"member": "SnCl4 + Ga(CH3)3 → Sn(CH3)Cl3 + Ga(CH3)2Cl", "ωB97M-V": -83.1, "PW6B95-D3(BJ)": -84.1, "PBE0-D3(BJ)": -84.5, "r²SCAN-D4": -84.4}, {"member": "Ta(CH3)3Cl2 + Ga(CH3)3 → Ta(CH3)4Cl + Ga(CH3)2Cl", "note": "Its own record has doubts.", "ωB97M-V": 42.6, "PW6B95-D3(BJ)": 47.3, "PBE0-D3(BJ)": 46.5, "r²SCAN-D4": 47.5}, {"member": "TaCl5 + Ga(CH3)3 → Ta(CH3)Cl4 + Ga(CH3)2Cl", "note": "Its own record has doubts.", "ωB97M-V": -24.5, "PW6B95-D3(BJ)": -20.5, "PBE0-D3(BJ)": -21.3, "r²SCAN-D4": -18.9}, {"member": "WCl5 + Ga(CH3)3 → W(CH3)Cl4 + Ga(CH3)2Cl", "note": "Its own record has doubts.", "ωB97M-V": -62.1, "PW6B95-D3(BJ)": -57.2, "PBE0-D3(BJ)": -58.4, "r²SCAN-D4": -56.2}, {"member": "WO2Cl2 + Ga(CH3)3 → WO2(CH3)Cl + Ga(CH3)2Cl", "note": "Its own record has doubts.", "ωB97M-V": -35.1, "PW6B95-D3(BJ)": -32.8, "PBE0-D3(BJ)": -33.2, "r²SCAN-D4": -29.8}, {"member": "WOCl4 + Ga(CH3)3 → WO(CH3)Cl3 + Ga(CH3)2Cl", "note": "Its own record has doubts.", "ωB97M-V": -53.7, "PW6B95-D3(BJ)": -47.6, "PBE0-D3(BJ)": -47.9, "r²SCAN-D4": -43.2}, {"member": "ZrCl4 + Ga(CH3)3 → Zr(CH3)Cl3 + Ga(CH3)2Cl", "ωB97M-V": 33.0, "PW6B95-D3(BJ)": 34.7, "PBE0-D3(BJ)": 34.0, "r²SCAN-D4": 35.2}], "agreement": {"margin": 4.0, "all methods": {"on_each_member's_sign": {"agree": 22, "disagree": 0, "too_close_to_tell": 1}, "on_each_pair's_order": {"agree": 238, "disagree": 3, "too_close_to_tell": 12}}, "PW6B95-D3(BJ) against ωB97M-V": {"on_each_member's_sign": {"agree": 22, "disagree": 0, "too_close_to_tell": 1}, "on_each_pair's_order": {"agree": 243, "disagree": 0, "too_close_to_tell": 10}, "mean_difference": 2.07, "mean_absolute_difference_as_percent_of_the_mean_size": 6.6, "mean_absolute_difference_in_changes_between_members_as_percent_of_their_mean_size": 7.3}, "PBE0-D3(BJ) against ωB97M-V": {"on_each_member's_sign": {"agree": 22, "disagree": 0, "too_close_to_tell": 1}, "on_each_pair's_order": {"agree": 242, "disagree": 0, "too_close_to_tell": 11}, "mean_difference": 1.4, "mean_absolute_difference_as_percent_of_the_mean_size": 6.5, "mean_absolute_difference_in_changes_between_members_as_percent_of_their_mean_size": 7.9}, "r²SCAN-D4 against ωB97M-V": {"on_each_member's_sign": {"agree": 22, "disagree": 0, "too_close_to_tell": 1}, "on_each_pair's_order": {"agree": 238, "disagree": 3, "too_close_to_tell": 12}, "mean_difference": 2.93, "mean_absolute_difference_as_percent_of_the_mean_size": 12.5, "mean_absolute_difference_in_changes_between_members_as_percent_of_their_mean_size": 14.5}}}, {"quantity": "the enthalpy of the fastest path's highest saddle over the free reactants at 298 K, in kJ/mol", "methods_and_checks": ["Single points in def2-TZVPD in PySCF, on ωB97X-D3(BJ) structures (or in a few cases ωB97X-V's) that the learned potential OrbMol-v2 proposed, with harmonic thermal terms. Each is one reaction of free molecules in the gas, which was listed by rule, and the pair may react faster in another way. Against measurements on small molecules, ωB97M-V missed three of our five marks. Its reaction enthalpies are off by 7 kJ/mol on average (8%) in 27 cases with no transition metal, which passed, and by 20 (24%) in 14 with one, which missed. Its 16 rates of abstraction are off threefold on average, which passed. Its 12 other rates are off twentyfold, and their changes between like cases by 106%, which missed. The worst are its only two of transition metals: Ti(NMe2)4 with NH3 is ten million times too slow, for no known reason, and Fe(CO)4 with H2, which changes spin, 20,000 times too fast. Its 20 activation energies are off by 7 kJ/mol (42%), which missed. In that order CCSD(T), which lacks that Ti case, is off by 6%, 16%, elevenfold, eightfold and 21%. Four more cases have no calculated rate. Nearly all the rates are of silanes and germanes, and none is of Mo, W, Ru, Rh or Ir, nor of an exchange between centres, a silylation, an addition to an oxo or a transfer of O."], "members": [{"member": "GeCl4 + Ga(CH3)3 → GeCl3CH3 + Ga(CH3)2Cl", "ωB97M-V": 73.8, "PW6B95-D3(BJ)": 69.6, "PBE0-D3(BJ)": 67.7, "r²SCAN-D4": 65.5}, {"member": "MoCl5 + Ga(CH3)3 → Mo(CH3)Cl4 + Ga(CH3)2Cl", "note": "Its own record has doubts.", "ωB97M-V": -22.7, "PW6B95-D3(BJ)": -26.1, "PBE0-D3(BJ)": -24.1, "r²SCAN-D4": -26.8}, {"member": "MoO2Cl2 + Ga(CH3)3 → MoO2(CH3)Cl + Ga(CH3)2Cl", "note": "Its own record has doubts.", "ωB97M-V": -1.2, "PW6B95-D3(BJ)": -6.6, "PBE0-D3(BJ)": -4.6, "r²SCAN-D4": -11.0}, {"member": "MoOCl4 + Ga(CH3)3 → MoO(CH3)Cl3 + Ga(CH3)2Cl", "note": "Its own record has doubts.", "ωB97M-V": -8.4, "PW6B95-D3(BJ)": -11.1, "PBE0-D3(BJ)": -6.8, "r²SCAN-D4": -4.5}, {"member": "PtCl2(CO)2 + Ga(CH3)3 → Pt(CH3)Cl(CO)2 + Ga(CH3)2Cl", "note": "Its own record has doubts.", "ωB97M-V": 29.4, "PBE0-D3(BJ)": 27.9, "r²SCAN-D4": 24.0}, {"member": "SiHCl3 + Ga(CH3)3 → SiHCl2CH3 + Ga(CH3)2Cl", "ωB97M-V": 89.5, "PW6B95-D3(BJ)": 84.2, "PBE0-D3(BJ)": 81.4, "r²SCAN-D4": 83.5}, {"member": "SnCl4 + Ga(CH3)3 → Sn(CH3)Cl3 + Ga(CH3)2Cl", "ωB97M-V": 14.0, "PW6B95-D3(BJ)": 11.8, "PBE0-D3(BJ)": 11.5, "r²SCAN-D4": 8.3}, {"member": "Ta(CH3)3Cl2 + Ga(CH3)3 → Ta(CH3)4Cl + Ga(CH3)2Cl", "note": "Its own record has doubts.", "ωB97M-V": 6.0, "PW6B95-D3(BJ)": 7.4, "PBE0-D3(BJ)": 12.0, "r²SCAN-D4": 11.7}, {"member": "TaCl5 + Ga(CH3)3 → Ta(CH3)Cl4 + Ga(CH3)2Cl", "note": "Its own record has doubts.", "ωB97M-V": -21.3, "PW6B95-D3(BJ)": -21.4, "PBE0-D3(BJ)": -20.0, "r²SCAN-D4": -18.9}, {"member": "WOCl4 + Ga(CH3)3 → WO(CH3)Cl3 + Ga(CH3)2Cl", "note": "Its own record has doubts.", "ωB97M-V": -5.3, "PW6B95-D3(BJ)": -5.0, "PBE0-D3(BJ)": -2.2, "r²SCAN-D4": 0.4}], "agreement": {"margin": 4.0, "all methods": {"on_each_member's_sign": {"agree": 8, "disagree": 0, "too_close_to_tell": 2}, "on_each_pair's_order": {"agree": 40, "disagree": 2, "too_close_to_tell": 3}}, "PBE0-D3(BJ) against ωB97M-V": {"on_each_member's_sign": {"agree": 8, "disagree": 0, "too_close_to_tell": 2}, "on_each_pair's_order": {"agree": 40, "disagree": 0, "too_close_to_tell": 5}, "mean_difference": -1.1, "mean_absolute_difference_as_percent_of_the_mean_size": 12.9, "mean_absolute_difference_in_changes_between_members_as_percent_of_their_mean_size": 11.8}, "r²SCAN-D4 against ωB97M-V": {"on_each_member's_sign": {"agree": 8, "disagree": 0, "too_close_to_tell": 2}, "on_each_pair's_order": {"agree": 40, "disagree": 2, "too_close_to_tell": 3}, "mean_difference": -2.16, "mean_absolute_difference_as_percent_of_the_mean_size": 21.0, "mean_absolute_difference_in_changes_between_members_as_percent_of_their_mean_size": 16.2}, "PW6B95-D3(BJ) against ωB97M-V": {"on_each_member's_sign": {"agree": 8, "disagree": 0, "too_close_to_tell": 1}, "on_each_pair's_order": {"agree": 33, "disagree": 0, "too_close_to_tell": 3}, "mean_difference": -2.4, "mean_absolute_difference_as_percent_of_the_mean_size": 10.3, "mean_absolute_difference_in_changes_between_members_as_percent_of_their_mean_size": 6.8}}}]}